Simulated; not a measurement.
{"series": "Adsorption of GaMe3 on β-Ga₂O₃(010)", "what_changes": "how the surface is ended", "about": "These values are gathered from the members' own records, and the series may have further members that aren't given here. A pair of members is compared in the methods that have both. The methods disagree on it if two put it in opposite orders, each by more than any stated margin, and it's otherwise too close to tell if one is within that margin. Signs are counted likewise. A percentage is null where the mean size is within the margin. Agreement between methods doesn't show that they're right.", "quantities": [{"quantity": "adsorption energy, in eV", "methods_and_checks": ["Plane-wave PAW DFT, with one adsorbate in a periodic slab's cell. A learned potential proposed the poses, r²SCAN+rVV10 relaxed the best, and the other functionals took its lowest structure, which they relaxed again on metals and left as it was elsewhere, so another form may be lower in them. Each value is for the lowest structure found in which the adsorbate stays whole, counted from the clean slab and the free adsorbate, and is negative for binding. A member that reacted in every start, or in effect in its lowest structure, is missing. Reactions weren't searched for and no barrier was calculated, so a member with no remark on a lower product may be only metastable too. Members can also differ in their cell, as each one's coverage shows, and unlike surfaces in their slab's thickness and in how fully they're ended."], "members": [{"member": "bare β-Ga₂O₃(010)", "note": "0.7 per nm²; Ga bonded to the surface's O at 2.04 Å; counted from a metastable form of the clean slab; the search also met a lower product of a reaction, at -3.57 eV in r²SCAN+rVV10; its class is unchecked against measurements", "r²SCAN+rVV10": -1.53, "rev-vdW-DF2": -1.12, "RPBE-D3": -0.87, "HSE06-D3": -1.46, "ωB97M-V": -1.48}, {"member": "fluorinated β-Ga₂O₃(010), with 2.9 terminal F and 8.7 bridging F per nm²", "note": "0.7 per nm²; C bonded to the surface's Ga at 2.05 Å, with 1 Ga–C bond much stretched; counted from a metastable form of the clean slab; the search also met a lower product of a reaction, at -2.82 eV in r²SCAN+rVV10; its class is unchecked against measurements; its own record has a doubt", "r²SCAN+rVV10": -1.36, "rev-vdW-DF2": -1.13, "RPBE-D3": -0.94, "HSE06-D3": -1.22, "ωB97M-V": -1.28}, {"member": "hydroxylated β-Ga₂O₃(010), with 5.8 terminal OH and 5.8 bridging OH per nm²", "note": "0.7 per nm²; Ga bonded to the surface's O at 2.12 Å; counted from a metastable form of the clean slab; its class is unchecked against measurements", "r²SCAN+rVV10": -1.11, "rev-vdW-DF2": -0.88, "RPBE-D3": -0.84, "HSE06-D3": -1.08, "ωB97M-V": -1.08}], "agreement": {"margin": 0.05, "all methods": {"on_each_member's_sign": {"agree": 3, "disagree": 0}, "on_each_pair's_order": {"agree": 1, "disagree": 1, "too_close_to_tell": 1}}, "rev-vdW-DF2 against r²SCAN+rVV10": {"on_each_member's_sign": {"agree": 3, "disagree": 0}, "on_each_pair's_order": {"agree": 2, "disagree": 0, "too_close_to_tell": 1}, "mean_difference": 0.29, "mean_absolute_difference_as_percent_of_the_mean_size": 21.8, "mean_absolute_difference_in_changes_between_members_as_percent_of_their_mean_size": 42.9}, "RPBE-D3 against r²SCAN+rVV10": {"on_each_member's_sign": {"agree": 3, "disagree": 0}, "on_each_pair's_order": {"agree": 1, "disagree": 1, "too_close_to_tell": 1}, "mean_difference": 0.45, "mean_absolute_difference_as_percent_of_the_mean_size": 33.8, "mean_absolute_difference_in_changes_between_members_as_percent_of_their_mean_size": 92.9}, "HSE06-D3 against r²SCAN+rVV10": {"on_each_member's_sign": {"agree": 3, "disagree": 0}, "on_each_pair's_order": {"agree": 3, "disagree": 0}, "mean_difference": 0.08, "mean_absolute_difference_as_percent_of_the_mean_size": 6.0, "mean_absolute_difference_in_changes_between_members_as_percent_of_their_mean_size": 26.2}, "ωB97M-V against r²SCAN+rVV10": {"on_each_member's_sign": {"agree": 3, "disagree": 0}, "on_each_pair's_order": {"agree": 3, "disagree": 0}, "mean_difference": 0.0533, "mean_absolute_difference_as_percent_of_the_mean_size": 4.0, "mean_absolute_difference_in_changes_between_members_as_percent_of_their_mean_size": 11.9}}}]}